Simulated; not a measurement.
{"formula": "FrZnCmSe3", "space_group": "Cmcm", "property": "magnetic ground state among collinear orders", "method": {"name": "r²SCAN+rVV10", "program": "dft", "known_error": "On compounds of Ce, Yb and the actinides in our tests, it told rightly whether a magnet has a net moment or is an antiferromagnet in 29 of 41, and gave moments to 30 of 43 that have no magnetic order."}, "notes": ["The moments are spins alone, and a site's is that within a sphere whose radius is about 0.4 of its atom's shortest bond.", "The values with spin–orbit coupling rest on a further run, with no atom moved and the spins started along c. All the others leave it out.", "Nearly all the compounds of Cm and Fr from which the hull is built are copies of like elements' compounds, so a missing competing phase is likelier than usual.", "The gap in r²SCAN+rVV10 is typically 20 to 30% too narrow, by our tests.", "With spin–orbit coupling a gap in r²SCAN+rVV10 is usually too narrow, so it needn't be nearer the real one than the gap without."], "caution": "Some of these results are doubtful; see the notes after them.", "structure": {"cell": {"a": 4.196, "b": 16.098, "c": 11.111}, "sites": [["Fr", "4c", 0, 0.2604, 0.25], ["Zn", "4c", 0, 0.5412, 0.25], ["Cm", "4a", 0, 0, 0], ["Se", "4c", 0, 0.9482, 0.25], ["Se", "8f", 0, 0.3815, 0.5621]], "relaxed_in": "r²SCAN+rVV10", "starting_structure": "a guess, made by putting other elements into another crystal's structure, with its cell estimated from like compounds, by learned potentials and a fit to DFT's volumes"}, "values": {"magnetic_order": "antiferromagnetic", "kind_of_order_is_decided_in_this_method": true, "net_moment_μB_per_formula_unit": 0.0, "site_moments_μB": {"Cm": [6.73, -6.73]}, "with_spin_orbit": {"sizes_of_spin_moments_μB": {"Cm": 6.56}}, "without_it_on_the_same_k_points": {"sizes_of_spin_moments_μB": {"Cm": 6.73}}, "list_of_orders": [{"order": "the ground state's order (spins opposed in all of the Cm–Cm pairs at 4.20 Å, all at 5.56 Å and half at 8.32 Å)", "energy_meV_per_magnetic_atom": -8.9}, {"order": "spins opposed in all of the Cm–Cm pairs at 4.20 Å, half at 5.56 Å and half at 8.32 Å", "energy_meV_per_magnetic_atom": -7.2}, {"order": "spins opposed in all of the Cm–Cm pairs at 4.20 Å, none at 5.56 Å and half at 8.32 Å", "energy_meV_per_magnetic_atom": -5.7}, {"order": "spins opposed in none of the Cm–Cm pairs at 4.20 Å, all at 5.56 Å and none at 8.32 Å", "energy_meV_per_magnetic_atom": -3.2}, {"order": "parallel spins", "energy_meV_per_magnetic_atom": 0}]}, "ground_state": {"method": "r²SCAN+rVV10", "program": "dft", "energy_above_hull_meV_per_atom": 0}, "notes_on_the_results": {"notes": ["By their coarse meshes of k-points, the list's energies can be several meV off.", "Spins are opposed in all of the Cm–Cm pairs at 4.20 Å and in all at 5.56 Å. The spins form alternating (112) layers, 3.3 Å apart. The pairs that Se bridges at over 140° are Cm–Se–Cm at 5.56 Å (147°), all opposed.", "This is the lowest state found from nine collinear starts. The list's distances and energies, per Cm, are from rougher runs with fewer k-points, on the structure relaxed from parallel spins. With the full k-points, and relaxed only where that promised a gain, this state lies 7.5 meV per Cm below parallel spins. Relaxing this order promised next to no gain, so its structure is the one to which the parallel start relaxed. The list leaves out further states, from −3.1 up.", "The ground state's band edges weren't searched for again with spin–orbit coupling, so its gap with that may be too wide."]}}